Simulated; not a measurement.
{"material": "Cc Cu₂GeS₃(010) on C2/c Lu₂SiO₅(20-1)", "family": "junctions of semiconductors and insulators", "design": {"substrate": "Lu2SiO5", "film": "Cu2GeS3", "fit": 1}, "method": "One abrupt interface between two stoichiometric slabs in vacuum, at 0 K, with the film strained to the substrate. Indices are on the axes of each space group's standard setting. Each crystal was relaxed beforehand in r²SCAN+rVV10 in VASP. The learned potential PET-MAD ranked its faces and endings, and with D3 chose the arrangement, and but for magnetic metals and some other magnets set the film's thinning and inner displacements and each slab's far face, which DFT holds as they are. r²SCAN+rVV10 in our DFT code (PAW, 480 eV, dipole correction) relaxed up to 6 Å on each side of the interface, and the same atoms of each slab alone, for up to three pairs of endings. The values are those of the pair with the highest work of separation less the cost of its two cuts, which is the potential's less what the bare slabs gain in DFT. Band edges are those of the unstrained bulk crystals in HSE06, plus any spin–orbit shift from r²SCAN in VASP, lined up by the atoms' potentials in each slab's middle, and followed to the interface along any field there.", "check_against_measurements": {"summary": "The valence offsets were compared with published measurements on 103 pairs, whatever face was measured, and the conduction offsets on 40, many of them derived from measured gaps. They were 0.91 and 0.93 eV off (root mean square). Half of the valence offsets were within 0.38 eV, but 19 missed by over 1 eV, and the worst by 3.9 eV. Sorted afterwards, those with a face that is said to be made neutral by a partly filled plane, or with a warning of a field, did no better than predicting no change, and those with a gap of over 6 eV were about 1.2 eV off. The work and the dipole are unchecked. About a fifth of the library was added after this comparison: most of its magnets, ordered alloys and semimetals, every crystal of over 24 atoms, and those with Pr, Nd or a noble gas.", "properties": {"valence offset": {"bar": "missed, with a mean error in a change of 0.92 eV, against a bar of 0.35 and 1.76 for predicting no change", "least_change_taken_as_resolved": "0.95 eV"}, "conduction offset": {"bar": "missed, with a mean error in a change of 0.70 eV, against a bar of 0.35 and 1.42 for predicting no change", "least_change_taken_as_resolved": "0.95 eV"}}}, "known_limit": "Where our DFT code holds a lanthanide's 4f shell in the core, it uses pslibrary's PAW files with an added f projector. That projector was set by agreement with VASP, so a repeat in VASP isn't wholly independent. Our DFT code often warns that a k-mesh, which is shifted off Γ, lacks the crystal's symmetry. For 107 bulk crystals with that warning, the HSE06 gaps were within 0.1 eV of VASP's. Its effect on the slabs is untested.", "warnings": ["The 4f electrons of Lu are held in the core, as for a trivalent atom, by pslibrary's PAW files with an added f projector that was set by agreement with VASP.", "Only those faces of Lu₂SiO₅ that have small cells were tried, so it may have one of lower energy.", "Nothing tests how far the two crystals would react in time, or whether this interface could be grown. Other faces, endings or oxygen contents can give very different values."], "caution": "Some of these results are doubtful; see the notes after them.", "substrate": {"formula": "Lu2SiO5", "space_group": "C2/c", "lattice_lengths_A": [14.141, 6.564, 10.09], "face": "(20-1)", "cells_in_the_ending": 1, "outer_planes_before_relaxing": "O, LuO at 1.1 Å, LuSiO at 1.4 Å, O₂ at 1.6 Å", "on_the_relaxed_bare_face": "each element's outermost atom lies at a depth of 0.0 Å for O, 1.0 Å for Lu and 1.1 Å for Si", "hse06_gap_eV": 6.52, "r2scan_rvv10_gap_without_spin_orbit_coupling_eV": 5.37, "spin_orbit_coupling_included": true, "bare_ionisation_energy_eV": 7.61, "bare_electron_affinity_eV": 1.09}, "film": {"formula": "Cu2GeS3", "space_group": "Cc", "lattice_lengths_A": [6.401, 11.17, 6.419], "face": "(010)", "cells_in_the_ending": 1, "outer_planes_before_relaxing": "CuGeS₂, Cu₂S₂ at 1.9 Å", "on_the_relaxed_bare_face": "each element's outermost atom lies at a depth of 0.0 Å for S, 0.8 Å for Ge and 0.8 Å for Cu", "note": "The lattice lengths are the unstrained crystal's, and the bare levels the strained film's.", "hse06_gap_eV": 1.23, "r2scan_rvv10_gap_without_spin_orbit_coupling_eV": 0.46, "spin_orbit_coupling_included": true, "bare_ionisation_energy_eV": 5.78, "bare_electron_affinity_eV": 4.55}, "fit": "3 cells of Cu₂GeS₃(010) on 2 of Lu₂SiO₅(20-1), with [001] along [010], in 114.4 Å² and 336 atoms; the film is strained by +2.3% and −4.0% in the plane and +0.4% along its normal", "values": {"valence_offset_eV": 3.44, "conduction_offset_eV": -1.85, "work_of_separation_J_per_m2": 0.82, "shortest_distance_across_A": 1.78, "interface_dipole_eV": 1.61, "alignment": "straddling (type I), with the lower conduction edge in Cu₂GeS₃ and the higher valence edge in Cu₂GeS₃"}, "standard_errors": {}, "definitions": {"valence_offset_eV": "The film's valence edge less the substrate's.", "conduction_offset_eV": "The film's conduction edge less the substrate's.", "work_of_separation_J_per_m2": "The energy to part the interface into two relaxed slabs, with the film still strained.", "shortest_distance_across_A": "The shortest distance between an atom of the substrate and one of the film.", "interface_dipole_eV": "How far joining raises the film's levels against the substrate's, from where a common vacuum level puts them."}, "search": ["the learned potential PET-MAD, with D3's dispersion, relaxed 32 placings, and has a work of separation of 0.86 J/m² for this one", "Lu₂SiO₅ ends, before relaxing and in one cell of its face, in O, LuO at 1.1 Å, LuSiO at 1.4 Å, O₂ at 1.6 Å", "Cu₂GeS₃ ends, before relaxing and in one cell of its face, in CuGeS₂, Cu₂S₂ at 1.9 Å"], "other_endings": [], "bonding": "shortest distance across 1.78 Å (Ge–O, the film's atom first); contacts within 1.17 times their covalent radii and 0.7 Å of both atoms' shortest: Ge–O 2.6 per nm² at 1.78–1.89 Å, S–Lu 5.2 per nm² at 2.78–3.35 Å, Cu–Lu 0.9 per nm² at 3.05 Å", "structure": {"cell_A": [[6.564, 0.0, 0.0], [0.0, 17.434, 0.0], [0.0, 0.0, 56.0]], "symbols": "O O Lu O Si Lu O O O O Lu Si O Lu O O O O Lu O Si Lu O O O O Lu Si O Lu O O O O Lu O Si Lu O O O O Lu Si O Lu O O O O Lu O Si Lu O O O O Lu Si O Lu O O O O Lu O Si Lu O O O O Lu Si O Lu O O O O Lu O Si Lu O O O O Lu Si O Lu O O O O Lu O Si Lu O O O O Lu Si O Lu O O O O Lu O Si Lu O O O O Lu Si O Lu O O O O Lu O Si Lu O O O O Lu Si O Lu O O O O Lu O Si Lu O O O O Lu Si O Lu O O O O Lu O Si Lu O O O O Lu Si O Lu O O O O Lu O Si Lu O O O O Lu Si O Lu O O S S Cu Ge S Cu Cu S Ge Cu S S S S Cu Ge S Cu Cu S Ge Cu S S S S Cu Ge S Cu Cu S Ge Cu S S S S Cu Ge S Cu Cu S Ge Cu S S S S Cu Ge S Cu Cu S Ge Cu S S S S Cu Ge S Cu Cu S Ge Cu S S S S Cu Ge S Cu Cu S Ge Cu S S S S Cu Ge S Cu Cu S Ge Cu S S S S Cu Ge S Cu Cu S Ge Cu S S S S Cu Ge S Cu Cu S Ge Cu S S S S Cu Ge S Cu Cu S Ge Cu S S S S Cu Ge S Cu Cu S Ge Cu S S", "substrate_atoms": 192, "positions_from_the_learned_potential_A": [[3.0, 0.6, 6.6], [0.32, 5.48, 7.16], [4.84, 4.91, 7.56], [4.79, 7.11, 7.59], [2.69, 1.71, 7.7], [0.31, 7.59, 7.78], [3.69, 3.02, 7.52], [2.41, 8.33, 8.05], [3.31, 0.99, 9.09], [3.08, 5.72, 8.61], [5.48, 1.73, 8.61], [3.55, 7.3, 8.6], [1.18, 2.22, 8.12], [1.33, 4.48, 8.73], [5.77, 3.9, 9.13], [0.72, 6.45, 9.74], [4.11, 7.8, 10.04], [5.95, 1.6, 10.62], [1.68, 1.03, 10.81], [1.41, 3.58, 10.96], [0.56, 6.83, 11.29], [5.78, 3.77, 11.29], [6.5, 8.3, 11.54], [3.78, 4.67, 11.41], [6.13, 5.78, 12.03], [3.25, 2.14, 11.95], [4.1, 6.75, 12.01], [2.67, 3.66, 12.02], [1.92, 6.9, 12.21], [4.96, 0.75, 12.36], [0.64, 0.2, 12.57], [5.58, 2.74, 13.18], [2.3, 4.1, 13.52], [3.93, 6.64, 14.13], [1.68, 6.09, 14.34], [1.92, 8.66, 14.49], [5.96, 3.18, 14.69], [0.82, 0.08, 14.69], [6.53, 4.7, 14.81], [2.81, 1.01, 14.83], [0.47, 2.16, 15.34], [0.04, 7.19, 15.36], [2.46, 3.09, 15.48], [0.61, 8.71, 15.48], [4.65, 3.23, 15.68], [4.88, 5.8, 15.82], [2.64, 5.25, 16.04], [4.26, 7.79, 16.65], [4.26, 0.43, 16.99], [2.64, 2.98, 17.6], [4.88, 2.42, 17.81], [4.65, 4.99, 17.96], [3.89, 8.23, 18.15], [2.46, 5.13, 18.16], [0.04, 1.03, 18.28], [0.47, 6.07, 18.3], [2.81, 7.21, 18.81], [6.53, 3.53, 18.82], [0.82, 8.14, 18.94], [5.96, 5.04, 18.95], [5.2, 8.29, 19.14], [1.68, 2.14, 19.29], [3.93, 1.58, 19.51], [2.3, 4.13, 20.11], [5.58, 5.48, 20.46], [0.64, 8.03, 21.06], [4.96, 7.47, 21.28], [1.92, 1.32, 21.43], [2.69, 4.57, 21.63], [4.12, 1.5, 21.62], [3.24, 6.08, 21.74], [6.15, 2.39, 21.83], [3.8, 3.58, 22.27], [3.31, 8.59, 22.22], [5.8, 4.46, 22.48], [0.67, 1.38, 22.5], [1.44, 4.59, 22.71], [1.64, 7.21, 22.8], [5.95, 6.6, 23.08], [4.18, 0.5, 23.54], [1.01, 1.86, 24.02], [6.03, 4.32, 24.76], [1.63, 3.93, 24.93], [1.48, 6.25, 25.14], [3.85, 0.98, 25.04], [5.72, 6.55, 25.18], [3.3, 2.54, 25.17], [3.79, 7.56, 25.1], [6.24, 8.56, 25.67], [3.66, 5.2, 26.09], [0.74, 0.76, 25.91], [2.83, 6.63, 26.02], [5.22, 1.18, 25.88], [4.94, 3.34, 26.36], [0.65, 2.72, 26.87], [2.51, 7.47, 27.38], [6.28, 9.32, 6.6], [3.61, 14.19, 7.16], [1.56, 13.63, 7.56], [1.51, 15.83, 7.59], [5.98, 10.43, 7.7], [3.59, 16.31, 7.78], [0.41, 11.74, 7.52], [5.7, 17.05, 8.05], [0.03, 9.71, 9.09], [6.36, 14.44, 8.61], [2.2, 10.45, 8.61], [0.26, 16.02, 8.6], [4.46, 10.93, 8.12], [4.61, 13.19, 8.73], [2.48, 12.62, 9.13], [4.0, 15.17, 9.74], [0.83, 16.51, 10.04], [2.67, 10.32, 10.62], [4.96, 9.74, 10.81], [4.69, 12.3, 10.96], [3.84, 15.55, 11.29], [2.49, 12.49, 11.29], [3.22, 17.02, 11.54], [0.5, 13.38, 11.41], [2.85, 14.5, 12.03], [6.53, 10.86, 11.95], [0.82, 15.47, 12.01], [5.96, 12.37, 12.02], [5.2, 15.62, 12.21], [1.68, 9.47, 12.36], [3.93, 8.91, 12.57], [2.3, 11.46, 13.18], [5.58, 12.81, 13.52], [0.64, 15.36, 14.13], [4.96, 14.8, 14.34], [5.2, 17.37, 14.49], [2.67, 11.9, 14.69], [4.1, 8.8, 14.69], [3.24, 13.42, 14.81], [6.09, 9.73, 14.83], [3.75, 10.88, 15.34], [3.32, 15.91, 15.36], [5.75, 11.81, 15.48], [3.89, 17.42, 15.48], [1.36, 11.95, 15.68], [1.6, 14.52, 15.82], [5.92, 13.97, 16.04], [0.98, 16.51, 16.65], [0.98, 9.15, 16.99], [5.92, 11.69, 17.6], [1.6, 11.14, 17.81], [1.36, 13.71, 17.96], [0.61, 16.95, 18.15], [5.75, 13.85, 18.16], [3.32, 9.75, 18.28], [3.75, 14.78, 18.3], [6.09, 15.93, 18.81], [3.24, 12.24, 18.82], [4.1, 16.86, 18.94], [2.67, 13.76, 18.95], [1.92, 17.0, 19.14], [4.96, 10.85, 19.29], [0.64, 10.3, 19.51], [5.58, 12.84, 20.11], [2.3, 14.2, 20.46], [3.93, 16.74, 21.06], [1.68, 16.19, 21.28], [5.2, 10.04, 21.43], [5.94, 13.32, 21.6], [0.82, 10.2, 21.63], [6.54, 14.82, 21.7], [2.83, 11.13, 21.82], [0.4, 12.28, 22.33], [0.11, 17.29, 22.47], [2.43, 13.21, 22.43], [3.9, 10.08, 22.42], [4.61, 13.44, 22.54], [4.89, 15.91, 22.74], [2.56, 15.4, 23.04], [1.02, 9.17, 23.53], [4.37, 10.45, 23.91], [2.76, 13.13, 24.53], [5.03, 12.45, 24.61], [4.68, 15.18, 24.81], [0.73, 9.61, 25.06], [2.43, 15.22, 25.1], [0.08, 11.08, 25.25], [0.45, 16.12, 25.72], [2.78, 17.37, 25.68], [0.28, 13.69, 25.26], [4.28, 9.66, 25.99], [5.94, 14.92, 25.8], [2.13, 9.85, 25.83], [1.92, 12.04, 26.13], [4.05, 11.75, 26.28], [5.16, 14.46, 27.15], [0.25, 2.04, 49.4], [4.69, 4.94, 49.33], [0.61, 0.01, 48.57], [4.97, 2.91, 48.69], [3.54, 1.98, 47.32], [1.31, 2.55, 47.41], [3.5, 17.12, 47.32], [1.33, 4.83, 47.24], [0.15, 17.24, 45.44], [4.68, 2.57, 45.42], [0.31, 1.98, 45.42], [4.57, 4.85, 45.41], [1.29, 4.84, 43.55], [3.57, 1.99, 43.53], [1.38, 2.57, 43.51], [3.44, 17.24, 43.5], [4.62, 4.86, 41.69], [0.26, 17.13, 41.71], [4.64, 2.61, 41.64], [0.25, 1.96, 41.65], [1.25, 2.71, 39.84], [3.57, 17.1, 39.83], [1.38, 4.89, 39.81], [3.47, 1.94, 39.79], [0.19, 1.94, 37.94], [4.66, 4.89, 37.92], [0.28, 17.1, 37.91], [4.53, 2.72, 37.89], [3.53, 1.96, 36.08], [1.36, 2.6, 36.1], [3.55, 17.13, 36.03], [1.34, 4.86, 36.04], [0.16, 17.24, 34.23], [4.66, 2.58, 34.22], [0.29, 1.99, 34.2], [4.57, 4.85, 34.18], [1.22, 4.79, 32.39], [3.59, 1.98, 32.31], [1.38, 2.5, 32.26], [3.51, 17.24, 32.32], [4.51, 4.83, 30.54], [0.49, 17.35, 30.69], [4.6, 2.56, 30.36], [0.27, 2.14, 30.32], [1.39, 2.93, 28.57], [4.03, 0.1, 29.21], [1.37, 5.08, 28.49], [3.48, 2.12, 28.41], [2.44, 7.85, 49.4], [0.31, 10.75, 49.33], [2.8, 5.82, 48.57], [0.6, 8.72, 48.69], [5.73, 7.79, 47.32], [3.5, 8.36, 47.41], [5.68, 5.5, 47.32], [3.52, 10.65, 47.24], [2.34, 5.61, 45.44], [0.3, 8.38, 45.42], [2.49, 7.79, 45.42], [0.2, 10.66, 45.41], [3.48, 10.65, 43.55], [5.76, 7.8, 43.53], [3.56, 8.38, 43.51], [5.63, 5.62, 43.5], [0.25, 10.67, 41.69], [2.45, 5.51, 41.71], [0.26, 8.42, 41.64], [2.43, 7.77, 41.65], [3.44, 8.53, 39.84], [5.75, 5.48, 39.83], [3.57, 10.7, 39.81], [5.66, 7.75, 39.79], [2.38, 7.75, 37.94], [0.29, 10.7, 37.92], [2.47, 5.48, 37.91], [0.16, 8.53, 37.89], [5.72, 7.77, 36.08], [3.54, 8.42, 36.1], [5.73, 5.51, 36.03], [3.53, 10.67, 36.04], [2.35, 5.62, 34.23], [0.28, 8.39, 34.22], [2.48, 7.8, 34.2], [0.19, 10.66, 34.18], [3.48, 10.69, 32.3], [5.7, 7.8, 32.33], [3.54, 8.42, 32.31], [5.59, 5.63, 32.29], [0.21, 10.64, 30.47], [2.33, 5.47, 30.53], [0.04, 8.35, 30.29], [2.21, 7.71, 30.64], [3.31, 8.18, 28.84], [5.93, 5.7, 29.08], [3.46, 10.39, 28.63], [5.44, 7.75, 28.42], [4.63, 13.66, 49.4], [2.5, 16.56, 49.33], [4.98, 11.64, 48.57], [2.79, 14.53, 48.69], [1.36, 13.6, 47.32], [5.69, 14.17, 47.41], [1.31, 11.31, 47.32], [5.7, 16.46, 47.24], [4.53, 11.42, 45.44], [2.49, 14.19, 45.42], [4.68, 13.6, 45.42], [2.38, 16.48, 45.41], [5.66, 16.47, 43.55], [1.38, 13.61, 43.53], [5.75, 14.2, 43.51], [1.25, 11.43, 43.5], [2.43, 16.48, 41.69], [4.64, 11.32, 41.71], [2.45, 14.23, 41.64], [4.62, 13.58, 41.65], [5.63, 14.34, 39.84], [1.38, 11.29, 39.83], [5.76, 16.51, 39.81], [1.29, 13.56, 39.79], [4.57, 13.56, 37.94], [2.48, 16.52, 37.92], [4.66, 11.29, 37.91], [2.35, 14.34, 37.89], [1.34, 13.58, 36.08], [5.73, 14.23, 36.1], [1.36, 11.32, 36.03], [5.72, 16.48, 36.04], [4.53, 11.43, 34.23], [2.47, 14.2, 34.22], [4.66, 13.61, 34.2], [2.38, 16.47, 34.18], [5.74, 16.47, 32.34], [1.43, 13.61, 32.26], [5.78, 14.18, 32.29], [1.24, 11.43, 32.26], [2.56, 16.48, 30.51], [4.59, 11.32, 30.37], [2.58, 14.17, 30.35], [4.79, 13.61, 30.32], [5.97, 14.6, 28.74], [1.7, 11.66, 29.14], [6.08, 16.82, 28.71], [1.51, 13.74, 28.35]], "relaxed_positions_A": [[3.0, 0.6, 6.6], [0.32, 5.48, 7.16], [4.84, 4.91, 7.56], [4.79, 7.11, 7.59], [2.69, 1.71, 7.7], [0.31, 7.59, 7.78], [3.69, 3.02, 7.52], [2.41, 8.33, 8.05], [3.31, 0.99, 9.09], [3.08, 5.72, 8.61], [5.48, 1.73, 8.61], [3.55, 7.3, 8.6], [1.18, 2.22, 8.12], [1.33, 4.48, 8.73], [5.77, 3.9, 9.13], [0.72, 6.45, 9.74], [4.11, 7.8, 10.04], [5.95, 1.6, 10.62], [1.68, 1.03, 10.81], [1.41, 3.58, 10.96], [0.56, 6.83, 11.29], [5.78, 3.77, 11.29], [6.5, 8.3, 11.54], [3.78, 4.67, 11.41], [6.13, 5.78, 12.03], [3.25, 2.14, 11.95], [4.1, 6.75, 12.01], [2.67, 3.66, 12.02], [1.92, 6.9, 12.21], [4.96, 0.75, 12.36], [0.64, 0.2, 12.57], [5.58, 2.74, 13.18], [2.3, 4.1, 13.52], [3.93, 6.64, 14.13], [1.68, 6.09, 14.34], [1.92, 8.66, 14.49], [5.96, 3.18, 14.69], [0.82, 0.08, 14.69], [6.53, 4.7, 14.81], [2.81, 1.01, 14.83], [0.47, 2.16, 15.34], [0.04, 7.19, 15.36], [2.46, 3.09, 15.48], [0.61, 8.71, 15.48], [4.65, 3.23, 15.68], [4.88, 5.8, 15.82], [2.64, 5.25, 16.04], [4.26, 7.79, 16.65], [4.26, 0.43, 16.99], [2.64, 2.98, 17.6], [4.88, 2.42, 17.81], [4.65, 4.99, 17.96], [3.89, 8.23, 18.15], [2.46, 5.13, 18.16], [0.04, 1.03, 18.28], [0.47, 6.07, 18.3], [2.81, 7.21, 18.81], [6.53, 3.53, 18.82], [0.82, 8.14, 18.94], [5.96, 5.04, 18.95], [5.2, 8.29, 19.14], [1.68, 2.14, 19.29], [3.93, 1.58, 19.51], [2.3, 4.13, 20.11], [5.58, 5.48, 20.46], [0.64, 8.03, 21.06], [4.96, 7.47, 21.28], [1.92, 1.32, 21.43], [2.7, 4.56, 21.63], [4.11, 1.49, 21.61], [3.23, 6.09, 21.75], [6.13, 2.39, 21.83], [3.82, 3.57, 22.23], [3.29, 8.58, 22.17], [5.8, 4.46, 22.45], [0.65, 1.38, 22.5], [1.43, 4.56, 22.69], [1.64, 7.22, 22.78], [5.96, 6.59, 23.03], [4.16, 0.5, 23.49], [0.98, 1.83, 24.03], [6.01, 4.32, 24.68], [1.57, 3.87, 24.87], [1.5, 6.18, 25.11], [3.83, 1.0, 24.99], [5.7, 6.53, 25.12], [3.31, 2.58, 25.09], [3.77, 7.55, 25.0], [6.2, 8.53, 25.58], [3.8, 5.25, 26.09], [0.71, 0.73, 25.94], [2.85, 6.61, 25.97], [5.22, 1.2, 25.8], [4.94, 3.35, 26.28], [0.63, 2.75, 26.77], [2.57, 7.52, 27.29], [6.28, 9.32, 6.6], [3.61, 14.19, 7.16], [1.56, 13.63, 7.56], [1.51, 15.83, 7.59], [5.98, 10.43, 7.7], [3.59, 16.31, 7.78], [0.41, 11.74, 7.52], [5.7, 17.05, 8.05], [0.03, 9.71, 9.09], [6.36, 14.44, 8.61], [2.2, 10.45, 8.61], [0.26, 16.02, 8.6], [4.46, 10.93, 8.12], [4.61, 13.19, 8.73], [2.48, 12.62, 9.13], [4.0, 15.17, 9.74], [0.83, 16.51, 10.04], [2.67, 10.32, 10.62], [4.96, 9.74, 10.81], [4.69, 12.3, 10.96], [3.84, 15.55, 11.29], [2.49, 12.49, 11.29], [3.22, 17.02, 11.54], [0.5, 13.38, 11.41], [2.85, 14.5, 12.03], [6.53, 10.86, 11.95], [0.82, 15.47, 12.01], [5.96, 12.37, 12.02], [5.2, 15.62, 12.21], [1.68, 9.47, 12.36], [3.93, 8.91, 12.57], [2.3, 11.46, 13.18], [5.58, 12.81, 13.52], [0.64, 15.36, 14.13], [4.96, 14.8, 14.34], [5.2, 17.37, 14.49], [2.67, 11.9, 14.69], [4.1, 8.8, 14.69], [3.24, 13.42, 14.81], [6.09, 9.73, 14.83], [3.75, 10.88, 15.34], [3.32, 15.91, 15.36], [5.75, 11.81, 15.48], [3.89, 17.42, 15.48], [1.36, 11.95, 15.68], [1.6, 14.52, 15.82], [5.92, 13.97, 16.04], [0.98, 16.51, 16.65], [0.98, 9.15, 16.99], [5.92, 11.69, 17.6], [1.6, 11.14, 17.81], [1.36, 13.71, 17.96], [0.61, 16.95, 18.15], [5.75, 13.85, 18.16], [3.32, 9.75, 18.28], [3.75, 14.78, 18.3], [6.09, 15.93, 18.81], [3.24, 12.24, 18.82], [4.1, 16.86, 18.94], [2.67, 13.76, 18.95], [1.92, 17.0, 19.14], [4.96, 10.85, 19.29], [0.64, 10.3, 19.51], [5.58, 12.84, 20.11], [2.3, 14.2, 20.46], [3.93, 16.74, 21.06], [1.68, 16.19, 21.28], [5.2, 10.04, 21.43], [5.95, 13.31, 21.6], [0.81, 10.2, 21.62], [6.54, 14.82, 21.7], [2.81, 11.14, 21.81], [0.42, 12.27, 22.29], [0.09, 17.28, 22.42], [2.43, 13.21, 22.43], [3.88, 10.07, 22.4], [4.61, 13.42, 22.54], [4.88, 15.92, 22.72], [2.57, 15.39, 23.0], [1.01, 9.17, 23.49], [4.34, 10.43, 23.89], [2.76, 13.16, 24.51], [5.0, 12.42, 24.59], [4.66, 15.26, 24.76], [0.7, 9.6, 25.02], [2.45, 15.24, 25.05], [0.05, 11.08, 25.2], [0.47, 16.11, 25.66], [2.74, 17.41, 25.63], [0.21, 13.67, 25.15], [4.22, 9.62, 25.95], [5.93, 14.93, 25.72], [2.1, 9.85, 25.78], [1.9, 12.03, 26.06], [3.99, 11.7, 26.19], [5.16, 14.47, 27.08], [0.26, 2.06, 49.32], [4.69, 4.96, 49.26], [0.62, 0.04, 48.5], [4.98, 2.93, 48.62], [3.55, 2.0, 47.25], [1.32, 2.57, 47.34], [3.5, 17.15, 47.25], [1.34, 4.86, 47.17], [0.16, 17.26, 45.37], [4.69, 2.59, 45.35], [0.31, 2.01, 45.35], [4.58, 4.88, 45.34], [1.3, 4.87, 43.48], [3.58, 2.01, 43.46], [1.38, 2.6, 43.44], [3.45, 17.27, 43.43], [4.63, 4.88, 41.62], [0.27, 17.16, 41.64], [4.65, 2.63, 41.57], [0.25, 1.98, 41.58], [1.26, 2.74, 39.77], [3.57, 17.13, 39.76], [1.39, 4.91, 39.74], [3.48, 1.96, 39.72], [0.2, 1.96, 37.87], [4.67, 4.92, 37.85], [0.29, 17.12, 37.83], [4.54, 2.74, 37.82], [3.54, 1.98, 36.01], [1.36, 2.63, 36.03], [3.55, 17.16, 35.96], [1.35, 4.88, 35.97], [0.17, 17.27, 34.16], [4.67, 2.6, 34.15], [0.3, 2.01, 34.13], [4.58, 4.87, 34.11], [1.23, 4.81, 32.31], [3.61, 2.01, 32.22], [1.41, 2.53, 32.21], [3.51, 17.26, 32.25], [4.53, 4.86, 30.44], [0.48, 17.37, 30.59], [4.61, 2.58, 30.25], [0.29, 2.19, 30.24], [1.38, 2.98, 28.49], [4.03, 0.13, 29.11], [1.38, 5.14, 28.4], [3.46, 2.15, 28.31], [2.45, 7.87, 49.32], [0.32, 10.77, 49.26], [2.81, 5.85, 48.5], [0.61, 8.74, 48.62], [5.74, 7.81, 47.25], [3.51, 8.38, 47.34], [5.69, 5.52, 47.25], [3.52, 10.67, 47.17], [2.35, 5.64, 45.37], [0.31, 8.4, 45.35], [2.5, 7.82, 45.35], [0.2, 10.69, 45.34], [3.48, 10.68, 43.48], [5.77, 7.82, 43.46], [3.57, 8.41, 43.44], [5.64, 5.64, 43.43], [0.25, 10.7, 41.62], [2.46, 5.53, 41.64], [0.27, 8.44, 41.57], [2.44, 7.79, 41.58], [3.45, 8.55, 39.77], [5.76, 5.5, 39.76], [3.58, 10.72, 39.74], [5.67, 7.78, 39.72], [2.39, 7.77, 37.87], [0.3, 10.73, 37.85], [2.48, 5.5, 37.83], [0.17, 8.55, 37.82], [5.72, 7.79, 36.01], [3.55, 8.44, 36.03], [5.74, 5.53, 35.96], [3.54, 10.7, 35.97], [2.36, 5.64, 34.16], [0.29, 8.41, 34.15], [2.48, 7.82, 34.13], [0.2, 10.68, 34.11], [3.49, 10.72, 32.23], [5.7, 7.84, 32.26], [3.54, 8.47, 32.24], [5.6, 5.65, 32.22], [0.21, 10.69, 30.4], [2.35, 5.49, 30.46], [0.05, 8.41, 30.23], [2.21, 7.73, 30.58], [3.32, 8.22, 28.8], [5.94, 5.78, 29.0], [3.44, 10.42, 28.57], [5.46, 7.83, 28.36], [4.63, 13.68, 49.32], [2.51, 16.59, 49.26], [4.99, 11.66, 48.5], [2.79, 14.55, 48.62], [1.37, 13.62, 47.25], [5.69, 14.19, 47.34], [1.32, 11.33, 47.25], [5.71, 16.48, 47.17], [4.54, 11.45, 45.37], [2.5, 14.21, 45.35], [4.69, 13.63, 45.35], [2.39, 16.5, 45.34], [5.67, 16.49, 43.48], [1.39, 13.63, 43.46], [5.76, 14.22, 43.44], [1.26, 11.46, 43.43], [2.44, 16.51, 41.62], [4.65, 11.34, 41.64], [2.46, 14.25, 41.57], [4.63, 13.6, 41.58], [5.64, 14.36, 39.77], [1.39, 11.32, 39.76], [5.77, 16.54, 39.74], [1.29, 13.59, 39.72], [4.58, 13.58, 37.87], [2.48, 16.54, 37.85], [4.67, 11.31, 37.83], [2.36, 14.36, 37.82], [1.35, 13.6, 36.01], [5.74, 14.25, 36.03], [1.37, 11.35, 35.96], [5.72, 16.51, 35.97], [4.54, 11.45, 34.16], [2.48, 14.22, 34.15], [4.67, 13.63, 34.13], [2.39, 16.49, 34.11], [5.76, 16.5, 32.25], [1.44, 13.65, 32.19], [5.8, 14.23, 32.22], [1.24, 11.46, 32.21], [2.56, 16.51, 30.41], [4.59, 11.37, 30.3], [2.57, 14.2, 30.27], [4.8, 13.67, 30.24], [5.98, 14.64, 28.65], [1.71, 11.72, 29.09], [6.08, 16.87, 28.59], [1.52, 13.77, 28.23]], "largest_force_eV_per_A": 0.017}, "notes_on_the_results": {"warnings": ["The joined cell has rearranged, moving an atom of O in Lu₂SiO₅ by 1.2 Å, and another search could end elsewhere."]}, "run_times": ["structure search with the learned potential PET-MAD and D3 (336 atoms): 1,026 s on 16 vCPUs (AMD EPYC).", "r²SCAN+rVV10 potentials and edges of a bulk crystal in our DFT code (32 atoms): 26 s on 16 vCPUs (AMD EPYC).", "HSE06 band edges of a bulk crystal in our DFT code (32 atoms): 62 s on 60 vCPUs (AMD EPYC).", "r²SCAN+rVV10 potentials and edges of a bulk crystal in our DFT code (12 atoms): 20 s on 16 vCPUs (AMD EPYC).", "HSE06 band edges of a bulk crystal in our DFT code (12 atoms): 51 s on 16 vCPUs (AMD EPYC).", "r²SCAN+rVV10 relaxation of a slab in our DFT code, 3 runs (336 atoms): 7,047 to 14,717 s each on 60 vCPUs (Intel Xeon).", "r²SCAN+rVV10 single point of a slab in our DFT code (336 atoms): 6,530 s on 60 vCPUs (Intel Xeon).", "r²SCAN+rVV10 relaxation of a slab in our DFT code (192 atoms): 2,473 s on 16 vCPUs (AMD EPYC).", "r²SCAN+rVV10 single point of a slab in our DFT code (192 atoms): 725 s on 16 vCPUs (AMD EPYC).", "r²SCAN+rVV10 relaxation of a slab in our DFT code (144 atoms): 270 s on 16 vCPUs (AMD EPYC).", "r²SCAN+rVV10 single point of a slab in our DFT code (144 atoms): 200 s on 16 vCPUs (Intel Xeon)."]}